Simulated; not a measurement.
{"formula": "Ba6Rh5O15", "space_group": "R32", "property": "altermagnetism and spin splitting", "method": {"name": "r²SCAN", "program": "dft", "known_error": "Its classing of a given order agreed with a second analysis for all 137 antiferromagnets in our tests, so it is as sure as the calculated order and structure."}, "notes": ["The remaining notes are on the crystal's structure and ground state.", "r²SCAN can choose the wrong magnetic order, or give one to a crystal that really has none."], "caution": "The crystal's structure or ground state is in some doubt; see the notes after the results.", "values": {"is_altermagnet": false, "largest_spin_moment_within_a_sphere_μB": 0.49}, "structure": {"cell": {"a": 10.118, "c": 13.233}, "sites": [["Ba", "9d", 0.6443, 0, 0], ["Ba", "9e", 0.3262, 0, 0.5], ["Rh", "3a", 0, 0, 0], ["Rh", "6c", 0, 0, 0.2116], ["Rh", "6c", 0, 0, 0.4057], ["O", "9e", 0.8416, 0, 0.5], ["O", "18f", 0.0124, 0.1643, 0.6876], ["O", "18f", 0.0268, 0.8697, 0.1109]], "relaxed_in": "r²SCAN", "starting_structure": "a guess, made by putting other elements into another crystal's structure, and relaxing or resizing it with learned potentials"}, "ground_state": {"method": "r²SCAN", "program": "dft", "energy_above_hull_meV_per_atom": 0, "magnetic_order": "antiferromagnetic"}, "notes_on_the_results": {"notes": ["In the calculated order, spins are opposed in 1/3 of the Rh1–Rh1 pairs at 7.32 Å and in 2/3 at 10.12 Å. An element's sites are numbered as they come in the structure. The real crystal's pattern can be another.", "It isn't an altermagnet, since a translation takes one spin's atoms to the other's, which makes the two spins' bands the same at every k-point. None of the orders that were searched is one.", "The remaining notes are on the crystal's structure and ground state.", "In its magnetic order, a distortion shifts atoms by up to 0.05 Å, which is averaged out in the structure that is given.", "Without a U, the gap in r²SCAN of a compound with moments on an open d shell can be several times too narrow.", "The ground state leaves out spin–orbit coupling, which is strong on Rh, and can change or remove the moments, and with them the order and any gap."]}}